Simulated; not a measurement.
{"material": "Pnma LaYO₃(100) on F-43m InP(110)", "family": "junctions of semiconductors and insulators", "design": {"substrate": "InP", "film": "LaYO3", "fit": 1}, "method": "One abrupt interface between two stoichiometric slabs in vacuum, at 0 K, with the film strained to the substrate. Indices are on the axes of each space group's standard setting. Each crystal was relaxed beforehand in r²SCAN+rVV10 in VASP. The learned potential PET-MAD ranked its faces and endings, and with D3 chose the arrangement, and but for magnetic metals and some other magnets set the film's thinning and inner displacements and each slab's far face, which DFT holds as they are. r²SCAN+rVV10 in our DFT code (PAW, 480 eV, dipole correction) relaxed up to 6 Å on each side of the interface, and the same atoms of each slab alone, for up to three pairs of endings. The values are those of the pair with the highest work of separation less the cost of its two cuts, which is the potential's less what the bare slabs gain in DFT. Band edges are those of the unstrained bulk crystals in HSE06, plus any spin–orbit shift from r²SCAN in VASP, lined up by the atoms' potentials in each slab's middle, and followed to the interface along any field there.", "check_against_measurements": {"summary": "The valence offsets were compared with published measurements on 103 pairs, whatever face was measured, and the conduction offsets on 40, many of them derived from measured gaps. They were 0.91 and 0.93 eV off (root mean square). Half of the valence offsets were within 0.38 eV, but 19 missed by over 1 eV, and the worst by 3.9 eV. Sorted afterwards, those with a face that is said to be made neutral by a partly filled plane, or with a warning of a field, did no better than predicting no change, and those with a gap of over 6 eV were about 1.2 eV off. The work and the dipole are unchecked. About a fifth of the library was added after this comparison: most of its magnets, ordered alloys and semimetals, every crystal of over 24 atoms, and those with Pr, Nd or a noble gas.", "properties": {"valence offset": {"bar": "missed, with a mean error in a change of 0.92 eV, against a bar of 0.35 and 1.76 for predicting no change", "least_change_taken_as_resolved": "0.95 eV"}, "conduction offset": {"bar": "missed, with a mean error in a change of 0.70 eV, against a bar of 0.35 and 1.42 for predicting no change", "least_change_taken_as_resolved": "0.95 eV"}}}, "known_limit": "Our DFT code often warns that a k-mesh, which is shifted off Γ, lacks the crystal's symmetry. For 107 bulk crystals with that warning, the HSE06 gaps were within 0.1 eV of VASP's. Its effect on the slabs is untested.", "warnings": ["Nothing tests how far the two crystals would react in time, or whether this interface could be grown. Other faces, endings or oxygen contents can give very different values."], "substrate": {"formula": "InP", "space_group": "F-43m", "lattice_lengths_A": [5.886, 5.886, 5.886], "face": "(110)", "cells_in_the_ending": 1, "outer_planes_before_relaxing": "InP, InP at 2.1 Å", "on_the_relaxed_bare_face": "each element's outermost atom lies at a depth of 0.0 Å for P and 0.7 Å for In", "hse06_gap_eV": 1.38, "r2scan_rvv10_gap_without_spin_orbit_coupling_eV": 1.06, "spin_orbit_coupling_included": true, "bare_ionisation_energy_eV": 5.62, "bare_electron_affinity_eV": 4.23}, "film": {"formula": "LaYO3", "space_group": "Pnma", "lattice_lengths_A": [6.075, 8.487, 5.868], "face": "(100)", "cells_in_the_ending": 1, "outer_planes_before_relaxing": "O₂, LaO at 0.8 Å, Y₂ at 1.2 Å, LaO at 1.5 Å", "on_the_relaxed_bare_face": "each element's outermost atom lies at a depth of 0.0 Å for O, 0.6 Å for La and 0.9 Å for Y", "note": "The lattice lengths are the unstrained crystal's, and the bare levels the strained film's.", "hse06_gap_eV": 6.36, "r2scan_rvv10_gap_without_spin_orbit_coupling_eV": 4.99, "spin_orbit_coupling_included": true, "bare_ionisation_energy_eV": 6.6, "bare_electron_affinity_eV": 0.24}, "fit": "1 cell of LaYO₃(100) on 2 of InP(110), with [001] along [001], in 49.0 Å² and 104 atoms; the film is strained by +0.3% and −1.9% in the plane and +0.7% along its normal", "values": {"valence_offset_eV": -1.83, "conduction_offset_eV": 3.15, "work_of_separation_J_per_m2": 1.37, "shortest_distance_across_A": 2.12, "interface_dipole_eV": -0.85, "alignment": "straddling (type I), with the lower conduction edge in InP and the higher valence edge in InP"}, "standard_errors": {}, "definitions": {"valence_offset_eV": "The film's valence edge less the substrate's.", "conduction_offset_eV": "The film's conduction edge less the substrate's.", "work_of_separation_J_per_m2": "The energy to part the interface into two relaxed slabs, with the film still strained.", "shortest_distance_across_A": "The shortest distance between an atom of the substrate and one of the film.", "interface_dipole_eV": "How far joining raises the film's levels against the substrate's, from where a common vacuum level puts them."}, "search": ["the learned potential PET-MAD, with D3's dispersion, relaxed 32 placings, and has a work of separation of 1.42 J/m² for this one", "InP ends, before relaxing and in one cell of its face, in InP, InP at 2.1 Å", "LaYO₃ ends, before relaxing and in one cell of its face, in O₂, LaO at 0.8 Å, Y₂ at 1.2 Å, LaO at 1.5 Å"], "other_endings": [], "bonding": "shortest distance across 2.12 Å (O–In, the film's atom first); contacts within 1.17 times their covalent radii and 0.7 Å of both atoms' shortest: O–In 4.1 per nm² at 2.12 Å, La–P 4.1 per nm² at 3.07–3.43 Å, Y–P 4.1 per nm² at 3.42–3.43 Å", "structure": {"cell_A": [[0.0, 5.886, 0.0], [-8.324, 0.0, 0.0], [0.0, 0.0, 53.76]], "symbols": "In P In P In P In P In P In P In P In P In P In P In P In P In P In P In P In P In P In P In P In P In P In P O O O La Y Y La O O O O O O La Y Y La O O O O O O La Y Y La O O O O O O La Y Y La O O O O O O La Y Y La O O O O O O La Y Y La O O O", "substrate_atoms": 44, "positions_from_the_learned_potential_A": [[-4.16, 5.47, 7.67], [-2.08, 4.23, 7.0], [-2.08, 2.93, 9.22], [-4.16, 1.47, 9.32], [-4.16, 5.87, 11.42], [-2.08, 4.38, 11.36], [-2.08, 2.94, 13.46], [-4.16, 1.47, 13.46], [-4.16, 0.0, 15.55], [-2.08, 4.41, 15.55], [-2.08, 2.94, 17.63], [-4.16, 1.47, 17.63], [-4.16, 0.0, 19.71], [-2.08, 4.41, 19.71], [-2.08, 2.94, 21.79], [-4.16, 1.47, 21.79], [-4.18, 5.88, 23.84], [-2.09, 4.43, 23.86], [-2.09, 2.95, 25.92], [-4.17, 1.47, 25.92], [-4.08, 5.76, 27.85], [-2.09, 4.18, 28.12], [-0.0, 5.47, 7.67], [-6.24, 4.23, 7.0], [-6.24, 2.93, 9.22], [-8.32, 1.47, 9.32], [-8.32, 5.87, 11.42], [-6.24, 4.38, 11.36], [-6.24, 2.94, 13.46], [0.0, 1.47, 13.46], [0.0, 0.0, 15.55], [-6.24, 4.41, 15.55], [-6.24, 2.94, 17.63], [0.0, 1.47, 17.63], [0.0, 0.0, 19.71], [-6.24, 4.41, 19.71], [-6.24, 2.94, 21.79], [0.0, 1.47, 21.79], [-8.31, 5.88, 23.84], [-6.24, 4.38, 23.9], [-6.25, 2.95, 26.03], [-0.0, 1.48, 25.92], [-0.1, 5.76, 27.85], [-6.25, 4.33, 28.19], [-4.31, 3.73, 46.76], [-8.2, 3.73, 46.76], [-6.26, 0.7, 46.33], [-2.1, 3.01, 46.12], [-8.24, 5.74, 45.88], [-4.28, 5.74, 45.87], [-6.26, 2.89, 45.78], [-2.1, 5.26, 45.67], [-3.58, 1.71, 44.72], [-0.61, 1.71, 44.72], [-4.71, 4.83, 43.99], [-7.82, 4.84, 43.99], [-6.26, 2.17, 43.32], [-2.09, 0.14, 43.23], [-0.0, 2.93, 42.9], [-4.19, 2.93, 42.91], [-6.26, 5.83, 42.53], [-2.1, 3.7, 42.58], [-3.6, 1.15, 41.7], [-0.58, 1.14, 41.7], [-4.75, 4.08, 41.01], [-7.77, 4.09, 41.01], [-6.25, 0.8, 40.2], [-2.09, 2.88, 40.14], [-0.01, 0.02, 39.82], [-4.17, 0.02, 39.82], [-6.25, 3.05, 39.51], [-2.09, 5.13, 39.45], [-3.61, 1.85, 38.65], [-0.58, 1.83, 38.64], [-4.74, 4.78, 37.95], [-7.76, 4.79, 37.94], [-6.25, 2.18, 37.14], [-2.09, 0.11, 37.08], [-0.01, 2.96, 36.77], [-4.17, 2.96, 36.77], [-6.26, 5.82, 36.45], [-2.09, 3.74, 36.39], [-3.6, 1.15, 35.58], [-0.58, 1.14, 35.59], [-4.75, 4.08, 34.89], [-7.77, 4.09, 34.89], [-6.26, 0.76, 33.98], [-2.1, 2.93, 33.76], [-0.02, 0.02, 33.78], [-4.17, 0.02, 33.78], [-6.26, 3.08, 33.37], [-2.1, 5.24, 33.41], [-3.71, 1.76, 32.45], [-0.49, 1.76, 32.45], [-4.71, 4.67, 31.9], [-7.81, 4.67, 31.9], [-6.26, 2.36, 31.06], [-2.09, 0.02, 31.07], [-0.08, 2.92, 30.59], [-4.11, 2.92, 30.6], [-6.26, 0.11, 30.77], [-2.1, 3.59, 31.15], [-3.98, 0.86, 29.72], [-0.21, 0.87, 29.71]], "relaxed_positions_A": [[-4.16, 5.47, 7.67], [-2.08, 4.23, 7.0], [-2.08, 2.93, 9.22], [-4.16, 1.47, 9.32], [-4.16, 5.87, 11.42], [-2.08, 4.38, 11.36], [-2.08, 2.94, 13.46], [-4.16, 1.47, 13.46], [-4.16, 0.0, 15.55], [-2.08, 4.41, 15.55], [-2.08, 2.94, 17.63], [-4.16, 1.47, 17.63], [-4.16, 0.0, 19.71], [-2.08, 4.41, 19.71], [-2.08, 2.94, 21.79], [-4.16, 1.47, 21.79], [-4.18, 5.88, 23.85], [-2.08, 4.43, 23.86], [-2.09, 2.95, 25.93], [-4.17, 1.48, 25.92], [-4.08, 5.76, 27.86], [-2.09, 4.17, 28.13], [-0.0, 5.47, 7.67], [-6.24, 4.23, 7.0], [-6.24, 2.93, 9.22], [-8.32, 1.47, 9.32], [-8.32, 5.87, 11.42], [-6.24, 4.38, 11.36], [-6.24, 2.94, 13.46], [0.0, 1.47, 13.46], [0.0, 0.0, 15.55], [-6.24, 4.41, 15.55], [-6.24, 2.94, 17.63], [0.0, 1.47, 17.63], [0.0, 0.0, 19.71], [-6.24, 4.41, 19.71], [-6.24, 2.94, 21.79], [0.0, 1.47, 21.79], [-8.31, 5.88, 23.85], [-6.25, 4.39, 23.9], [-6.25, 2.96, 26.04], [-0.0, 1.48, 25.92], [-0.09, 5.76, 27.86], [-6.25, 4.31, 28.21], [-4.31, 3.73, 46.77], [-8.2, 3.73, 46.77], [-6.26, 0.7, 46.35], [-2.09, 3.01, 46.14], [-8.24, 5.74, 45.89], [-4.28, 5.74, 45.89], [-6.25, 2.89, 45.8], [-2.09, 5.26, 45.68], [-3.58, 1.71, 44.74], [-0.61, 1.71, 44.74], [-4.7, 4.83, 44.01], [-7.82, 4.84, 44.0], [-6.26, 2.17, 43.34], [-2.09, 0.14, 43.25], [-0.0, 2.93, 42.92], [-4.19, 2.93, 42.92], [-6.26, 5.83, 42.54], [-2.09, 3.7, 42.6], [-3.6, 1.15, 41.71], [-0.58, 1.14, 41.72], [-4.75, 4.08, 41.02], [-7.77, 4.09, 41.02], [-6.25, 0.8, 40.22], [-2.09, 2.88, 40.15], [-0.01, 0.02, 39.84], [-4.17, 0.02, 39.84], [-6.25, 3.05, 39.53], [-2.09, 5.13, 39.47], [-3.6, 1.85, 38.66], [-0.58, 1.83, 38.66], [-4.74, 4.78, 37.97], [-7.76, 4.79, 37.96], [-6.25, 2.18, 37.16], [-2.09, 0.11, 37.1], [-0.01, 2.96, 36.78], [-4.17, 2.96, 36.78], [-6.25, 5.82, 36.47], [-2.09, 3.74, 36.41], [-3.6, 1.15, 35.6], [-0.58, 1.14, 35.6], [-4.75, 4.08, 34.91], [-7.77, 4.09, 34.91], [-6.26, 0.76, 33.98], [-2.1, 2.94, 33.8], [-0.02, 0.02, 33.8], [-4.17, 0.02, 33.8], [-6.26, 3.07, 33.39], [-2.09, 5.24, 33.44], [-3.71, 1.75, 32.47], [-0.48, 1.76, 32.47], [-4.69, 4.68, 31.92], [-7.82, 4.68, 31.91], [-6.26, 2.37, 31.06], [-2.09, 0.02, 31.1], [-0.08, 2.92, 30.6], [-4.11, 2.92, 30.6], [-6.25, 0.12, 30.77], [-2.1, 3.59, 31.16], [-3.97, 0.87, 29.73], [-0.21, 0.87, 29.73]], "largest_force_eV_per_A": 0.066}, "run_times": ["structure search with the learned potential PET-MAD and D3 (104 atoms): 215 s on 16 vCPUs (AMD EPYC).", "r²SCAN+rVV10 potentials and edges of a bulk crystal in our DFT code, 2 runs (2 to 20 atoms): 8 to 13 s each on 16 vCPUs (AMD EPYC, Intel Xeon).", "HSE06 band edges of a bulk crystal in our DFT code (2 atoms): 19 s on 16 vCPUs (Intel Xeon).", "HSE06 band edges of a bulk crystal in our DFT code (20 atoms): 29 s on 60 vCPUs (AMD EPYC).", "r²SCAN+rVV10 relaxation of a slab in our DFT code, 3 runs (44 to 104 atoms): 40 to 264 s each on 16 vCPUs (AMD EPYC, Intel Xeon).", "r²SCAN+rVV10 single point of a slab in our DFT code, 3 runs (44 to 104 atoms): 34 to 152 s each on 16 vCPUs (AMD EPYC, Intel Xeon)."]}